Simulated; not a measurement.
{"title": "Cd dissolved in Ta₅N₆", "series": ["Cd in conducting nitrides, between the sites", "Cd in conducting nitrides, on a metal's site", "Cd in conducting nitrides, on a non-metal's site", "Guests in Ta₅N₆, between the sites", "Guests in Ta₅N₆, on the N site", "Guests in Ta₅N₆, on the Ta site"], "method": "Plane-wave PAW DFT in our DFT code, in a neutral periodic cell of the ideal crystal, of fixed size, at 0 K, with no zero-point energy or spin–orbit coupling. The learned potentials PET-MAD-S 1.6 and PET-OMat-S 1.0 proposed starting structures, and give none of the values. r²SCAN relaxed them with quicker settings: a 2×2×1 k-mesh, a smearing of 0.2 eV, coarser grids, larger cores for a host's late metals, and plane waves that fade out around 390 eV. r²SCAN's energies are single points at those structures, on a 7×7×3 mesh (interpolated from a coarser one) with that cutoff at 510 eV and a search for lower electronic and magnetic states, and are extrapolated from a smearing of 0.1 eV to none. PBEsol, RPBE and optB86b-vdW gave single points on the coarse mesh, with spin only where r²SCAN has moments and with those structures stretched to each one's own lattice, and take r²SCAN's correction for the mesh. Tantalum has 13 valence electrons.", "definitions": "A solution energy is that of putting one guest atom in the crystal, and is positive where that costs energy. The guest comes from hexagonal close-packed Cd. A removed host atom joins its own pure element (body-centred cubic Ta; N₂ gas), so energies for different sites aren't for one equilibrium. A relaxation volume is by how much the defect would swell the crystal at a fixed shape (which the bulk modulus also assumes), from the cell's pressure. The strain energy is roughly what that swelling would take off the solution energy, and hasn't been taken off.", "known_errors": "These solution energies haven't been checked against measurements. In tests, a final mesh 1.6 times as dense moved 9 solution energies by 0.03 eV on average (0.9% of their size, and 0.06 eV at most). Cells of twice the size moved 15 solution energies by 0.05 eV on average (1.4% of their size, and 0.19 eV at most). VASP in our DFT code's place moved 9 solution energies by 0.01 eV on average (0.3% of their size, and 0.03 eV at most).", "host": {"name": "Ta₅N₆", "structure": "Nb₅N₆ type, with ordered metal vacancies", "space_group": "P6_3/mcm (193)", "r²SCAN lattice constants, Å": [5.186, 5.186, 10.42], "r²SCAN bulk modulus, GPa": 306, "supercell": "176 sites, at least 10.37 Å from their images", "formation energy, eV per atom": {"r²SCAN": -1.3, "PBEsol": -1.31, "RPBE": -0.93, "optB86b-vdW": -1.3}, "r²SCAN mean Bader charges, e": {"Ta": 2.05, "N": -1.71}}, "sites": {"on the Ta site": {"solution energy, eV": {"against pure Ta": {"r²SCAN": 3.07, "PBEsol": 3.6, "RPBE": 3.25, "optB86b-vdW": 3.47}}, "agreement": "r²SCAN, PBEsol, RPBE and optB86b-vdW put it from 3.07 to 3.60 eV, a spread of 17% of r²SCAN's value.", "in r²SCAN": {"guest's nearest atoms' distances, Å": {"N": [2.24, 2.24, 2.24, 2.24, 2.24, 2.24]}, "guest's Bader charge, e": 1.18, "guest's Bader volume, Å³": 11.4, "guest's moment, μB": 0.0, "relaxation volume, Å³": 4.8, "those distances in the perfect crystal, Å": {"N": [2.13, 2.13, 2.13, 2.13, 2.13, 2.13]}, "guest's distance from the site, Å": 0.0, "largest move of a host atom, Å": 0.12, "strain energy of the fixed cell, eV": 0.01, "atoms around the guest (x y z from it, Å)": "N -1.79 0.08 -1.34; N 0.96 1.51 -1.35; N -0.96 1.51 1.35; N -0.82 -1.59 1.35; N 0.82 -1.59 -1.35; N 1.79 0.08 1.35; Ta 2.54 1.46 0.00; Ta 0.00 -2.93 0.00; Ta -2.54 1.46 0.00; Ta -0.83 1.54 -2.63; Ta -0.92 -1.49 -2.63; Ta 0.83 1.54 2.63; Ta -1.75 -0.05 2.63; Ta 1.76 -0.05 -2.63; Ta 0.92 -1.49 2.63", "each Wyckoff site's energy over the lowest, with the quicker settings, eV": [["4d", 0.0], ["6g", 1.81]]}}, "on the N site": {"solution energy, eV": {"against pure N": {"r²SCAN": 5.33, "PBEsol": 5.58, "RPBE": 5.07, "optB86b-vdW": 5.49}}, "agreement": "r²SCAN, PBEsol, RPBE and optB86b-vdW put it from 5.07 to 5.58 eV, a spread of 10% of r²SCAN's value.", "in r²SCAN": {"guest's nearest atoms' distances, Å": {"N": [2.27, 2.27, 2.36, 2.36, 2.56], "Ta": [2.73, 2.74, 2.89, 2.89]}, "guest's Bader charge, e": 0.58, "guest's Bader volume, Å³": 13.3, "guest's moment, μB": 0.0, "relaxation volume, Å³": 9.4, "those distances in the perfect crystal, Å": {"Ta": [2.13, 2.13, 2.18, 2.18, 2.19], "N": [2.68]}, "guest's distance from the site, Å": 1.77, "largest move of a host atom, Å": 0.18, "strain energy of the fixed cell, eV": 0.04, "atoms around the guest (x y z from it, Å)": "N -1.25 1.61 0.98; N -1.25 -1.62 0.98; N 0.64 1.59 -1.62; N 0.64 -1.59 -1.62; N -2.04 0.00 -1.55; Ta 2.34 -1.40 -0.20; Ta 2.34 1.40 -0.20; Ta 0.52 1.52 2.40; Ta 0.52 -1.52 2.40; Ta -2.01 0.00 2.35; Ta -0.26 3.17 -0.31; Ta -0.26 -3.17 -0.31; Ta 1.44 0.00 -2.97; Ta -2.94 -1.56 -0.32; Ta -2.95 1.56 -0.32; N 1.37 2.95 0.99; N 1.37 -2.96 1.00; Ta -1.09 1.46 -2.95; Ta -1.09 -1.46 -2.95"}}, "added, as an interstitial": {"solution energy, eV": {"r²SCAN": 4.29, "PBEsol": 4.35, "RPBE": 4.69, "optB86b-vdW": 4.28}, "agreement": "r²SCAN, PBEsol, RPBE and optB86b-vdW put it from 4.28 to 4.69 eV, a spread of 10% of r²SCAN's value.", "in r²SCAN": {"form": "The guest lies off the sites, 2.15 Å from the nearest.", "guest's nearest atoms' distances, Å": {"N": [2.24, 2.25, 2.25, 2.27, 2.27, 2.27]}, "guest's Bader charge, e": 1.17, "guest's Bader volume, Å³": 11.3, "guest's moment, μB": 0.0, "relaxation volume, Å³": 11.7, "atoms around the guest (x y z from it, Å)": "N -0.91 -1.57 1.31; N 0.94 -1.57 -1.31; N -1.83 0.03 -1.31; N -0.89 1.63 1.30; N 1.86 0.04 1.30; N 0.93 1.62 -1.29; Ta -0.83 -1.44 -2.67; Ta 0.02 -3.15 0.01; Ta -2.74 -1.55 0.01; Ta 0.87 -1.43 2.67; Ta -1.67 0.04 2.67; Ta 0.01 3.17 0.01; Ta 2.74 1.60 0.01; Ta 1.71 0.02 -2.67; Ta -0.83 1.49 -2.67; Ta 2.77 -1.56 -0.01; Ta -2.73 1.62 -0.01; Ta 0.87 1.50 2.67", "strain energy of the fixed cell, eV": 0.07}}}, "notes_on_the_results": {"doubts": ["In r²SCAN this ideal crystal would gain by forming vacancies at any chemical potentials, so a real one probably differs from it, and nothing is given for an equilibrium."]}, "run_times": ["r²SCAN relaxation of the perfect supercell, in our DFT code (176 atoms): 78 s on 16 vCPUs (AMD EPYC).", "r²SCAN single points at the full cutoff, on the fine mesh with a search for lower electronic states, and on the coarse mesh, in our DFT code (176 atoms): 936 s on 32 vCPUs (Intel Xeon).", "single points in PBEsol, RPBE, optB86b-vdW, in our DFT code (176 atoms): 136 s on 8 vCPUs (AMD EPYC).", "relaxations of a reference crystal or molecule in each functional, in our DFT code, 8 runs (1 to 22 atoms): 5 to 45 s each on 8 vCPUs (AMD EPYC).", "a search for single sites' forms with the learned potential PET-MAD-S 1.6, which only proposes structures, 2 runs (176 atoms): 194 to 209 s each on 4 vCPUs (AMD EPYC).", "r²SCAN relaxations of one site, in our DFT code, 2 runs (176 atoms): 219 to 369 s each on 8 vCPUs (AMD EPYC 9755).", "r²SCAN single points at the full cutoff, on the fine mesh with a search for lower electronic states, and on the coarse mesh, in our DFT code, 6 runs (176 to 177 atoms): 40 to 64 s each on one H100.", "single points in PBEsol, RPBE, optB86b-vdW, in our DFT code, 3 runs (176 to 177 atoms): 10 to 28 s each on one H100.", "a search for forms and paths with the learned potential PET-MAD-S 1.6, which only proposes structures (177 atoms): 5,404 s on 8 vCPUs (Intel Xeon).", "a stretch of the search for the lowest path, which is many r²SCAN relaxations and elastic bands, in our DFT code, 2 runs (177 atoms): 226 to 668 s each on one H100.", "a search for forms and paths with the learned potential PET-OMat-S 1.0, which only proposes structures (177 atoms): 7,135 s on 8 vCPUs (Intel Xeon)."]}